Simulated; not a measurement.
{"material": "amorphous Si₄₈Y₃₆Ta₁₆ oxide", "family": "silicate, aluminate and oxynitride glasses", "design": {"Al": 0, "Mg": 0, "Sr": 0, "La": 0, "Y": 36, "Sc": 0, "Ta": 16, "Ti": 0, "nitrogen": 0}, "nominal_atomic_percent": {"Si": 16.55, "Y": 12.41, "Ta": 5.52, "O": 65.52}, "method": "One small cell of this glass, which a learned potential quenched from the melt. r²SCAN in the DFT code relaxed the atoms without spin, in a cell whose volume the potential had set, and HSE06 was run on the result. A gap lies between a cell's highest filled and lowest empty levels at Γ, so tail and defect states count. The formation energy is from the elements' crystals and O₂ and N₂ molecules, with no correction. The quench is many orders of magnitude faster than any real melt's, and the glass has no hydrogen or pores, so a deposited film may be denser or lighter. This composition may crystallise or unmix when it is really melted.", "check_against_measurements": "None of these values has been checked against measurements.", "atoms_in_the_cell": {"O": 51, "Si": 13, "Ta": 4, "Y": 10}, "shows_crystalline_order": false, "formation_energy_ev_per_atom": -3.215, "r2scan_gap_ev": 4.24, "hse06_gap_ev": 5.436, "relaxation": {"converged": true, "steps": 8, "energy_change_ev": -0.19, "largest_force_left_ev_per_angstrom": 0.064}, "structure_from_the_learned_potential": {"cubic_cell_side_angstrom": 10.307, "positions_angstrom": {"O": [[8.352, 2.945, 1.618], [8.558, 9.415, 8.8], [9.819, 4.695, 0.612], [3.296, 3.082, 5.263], [5.32, 1.142, 2.902], [4.638, 8.842, 2.828], [1.25, 1.44, 4.402], [5.501, 4.0, 3.808], [3.54, 0.301, 4.488], [2.879, 5.944, 1.087], [3.263, 6.355, 3.941], [0.83, 5.25, 7.983], [2.412, 0.666, 1.323], [1.343, 6.423, 5.737], [6.442, 0.707, 10.291], [4.575, 3.57, 7.573], [5.795, 1.664, 6.007], [8.877, 3.577, 4.266], [7.332, 4.263, 9.96], [2.631, 4.281, 9.539], [9.941, 7.52, 7.572], [2.698, 7.5, 8.864], [7.167, 3.914, 6.412], [6.693, 6.882, 4.428], [6.245, 8.477, 10.23], [5.014, 5.579, 9.913], [0.845, 3.103, 2.496], [1.768, 8.434, 0.898], [4.201, 3.5, 1.249], [1.333, 8.168, 3.774], [9.264, 5.384, 6.138], [1.641, 9.989, 9.118], [10.213, 0.185, 0.469], [4.166, 9.612, 9.385], [9.606, 2.676, 6.502], [8.315, 5.758, 2.649], [9.155, 7.689, 4.464], [8.154, 0.445, 6.209], [0.37, 9.702, 5.583], [6.092, 9.969, 7.739], [0.702, 5.65, 3.291], [7.677, 8.098, 2.217], [2.94, 9.356, 6.918], [5.453, 6.303, 2.106], [9.279, 7.429, 10.217], [1.691, 1.537, 7.177], [9.263, 2.468, 9.361], [9.537, 9.95, 3.211], [6.001, 9.707, 4.975], [7.496, 6.822, 8.488], [5.06, 5.422, 5.907]], "Si": [[0.183, 6.163, 6.841], [2.857, 9.047, 8.513], [1.436, 9.99, 0.512], [5.816, 9.807, 9.349], [6.554, 0.244, 6.273], [4.949, 10.094, 3.765], [8.767, 7.809, 8.689], [8.709, 3.886, 5.919], [1.683, 6.619, 4.156], [10.233, 8.872, 4.193], [7.975, 7.145, 3.478], [3.739, 4.773, 0.305], [8.735, 3.535, 0.087]], "Ta": [[2.079, 0.382, 5.762], [9.806, 4.321, 2.619], [5.087, 3.383, 5.708], [5.13, 5.89, 3.93]], "Y": [[6.109, 2.455, 1.41], [2.768, 2.089, 2.849], [8.358, 9.625, 0.851], [7.131, 6.416, 0.612], [2.347, 3.646, 7.514], [6.141, 5.171, 8.013], [4.01, 7.876, 1.042], [9.794, 0.877, 8.112], [9.399, 1.356, 4.583], [1.167, 6.364, 10.025]]}}, "structure_relaxed_by_dft": {"cubic_cell_side_angstrom": 10.307, "positions_angstrom": {"O": [[8.338, 2.914, 1.611], [8.593, 9.414, 8.767], [9.836, 4.662, 0.624], [3.271, 3.079, 5.399], [5.398, 1.144, 2.878], [4.605, 8.883, 2.841], [1.286, 1.414, 4.38], [5.449, 4.043, 3.873], [3.583, 0.371, 4.482], [2.887, 5.948, 1.091], [3.227, 6.346, 3.937], [0.884, 5.202, 7.953], [2.419, 0.659, 1.287], [1.308, 6.469, 5.72], [6.456, 0.702, 10.236], [4.608, 3.584, 7.638], [5.77, 1.643, 6.0], [8.813, 3.61, 4.252], [7.334, 4.254, 9.984], [2.637, 4.271, 9.572], [10.013, 7.467, 7.666], [2.766, 7.494, 8.854], [7.149, 3.92, 6.426], [6.698, 6.841, 4.478], [6.251, 8.464, 10.209], [5.021, 5.566, 9.93], [0.754, 3.052, 2.557], [1.774, 8.427, 0.866], [4.184, 3.493, 1.274], [1.301, 8.172, 3.729], [9.258, 5.385, 6.168], [1.649, 9.956, 9.095], [10.216, 0.178, 0.486], [4.179, 9.621, 9.395], [9.612, 2.692, 6.448], [8.31, 5.79, 2.644], [9.141, 7.694, 4.458], [8.166, 0.484, 6.188], [0.39, 9.685, 5.598], [6.111, 9.94, 7.714], [0.686, 5.633, 3.295], [7.614, 8.137, 2.258], [2.998, 9.375, 6.913], [5.444, 6.29, 2.148], [9.241, 7.451, 10.256], [1.646, 1.488, 7.158], [9.267, 2.482, 9.327], [9.54, 9.964, 3.222], [6.045, 9.71, 4.947], [7.525, 6.823, 8.468], [5.004, 5.445, 5.953]], "Si": [[0.2, 6.14, 6.852], [2.891, 9.045, 8.495], [1.43, 9.975, 0.475], [5.826, 9.784, 9.322], [6.571, 0.245, 6.26], [4.979, 10.12, 3.76], [8.786, 7.807, 8.707], [8.677, 3.901, 5.917], [1.659, 6.634, 4.143], [10.213, 8.878, 4.196], [7.939, 7.157, 3.488], [3.749, 4.775, 0.328], [8.739, 3.522, 0.085]], "Ta": [[2.103, 0.361, 5.746], [9.774, 4.332, 2.616], [5.063, 3.38, 5.777], [5.11, 5.9, 3.973]], "Y": [[6.088, 2.432, 1.309], [2.754, 2.049, 2.81], [8.373, 9.588, 0.854], [7.122, 6.426, 0.627], [2.376, 3.589, 7.559], [6.099, 5.262, 7.981], [4.0, 7.899, 1.053], [9.747, 0.889, 8.034], [9.455, 1.439, 4.497], [1.224, 6.366, 9.983]]}}, "run_times": ["a learned potential's quench at 7 K/ps in LAMMPS, 4 melts to a run, 4 runs (400 to 403 atoms): 3,582 to 3,655 s each on 4 vCPUs (AMD EPYC).", "a learned potential's quench of 6 small cells in LAMMPS (78 atoms): 166 s on 4 vCPUs (Intel Xeon).", "r²SCAN relaxation, 6 runs (78 to 79 atoms): 29 to 130 s each on 16 vCPUs (AMD EPYC, Intel Xeon).", "r²SCAN single point, 6 runs (78 to 79 atoms): 6 to 14 s each on 16 vCPUs (AMD EPYC, Intel Xeon).", "HSE06 single point, 6 runs (78 to 79 atoms): 14 to 31 s each on 16 vCPUs (AMD EPYC)."]}